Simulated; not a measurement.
{"formula": "BiO(NO3)", "space_group": "Pcca", "property": "effective masses", "method": {"name": "r²SCAN+rVV10 without spin–orbit coupling or phonons, as the bare bands' conductivity masses, averaged over each edge's carriers at 300 K", "program": "The DFT code and BoltzTraP2 26.3.1"}, "notes": ["The layers lie in the ac plane.", "A carrier's mass is the harmonic mean over directions.", "The distance to the next band is the least at one k-point, among the states within 0.1 eV of the edge.", "Spin–orbit coupling on its heavy atoms can change the masses markedly.", "Coordinates of k are in the reciprocal axes of the conventional cell.", "The remaining notes are on the crystal's structure and ground state.", "Without spin–orbit coupling, a wide gap in r²SCAN+rVV10 of an oxide of Bi is typically within about 10% of the measured edge of absorption.", "With spin–orbit coupling a gap in r²SCAN+rVV10 is usually too narrow, so it needn't be nearer the real one than the gap without."], "caution": "Some of these results are doubtful; see the notes after them.", "structure": {"cell": {"a": 5.63, "b": 9.223, "c": 5.646}, "sites": [["Bi", "4c", 0, 0.1321, 0.25], ["N", "4c", 0, 0.6366, 0.25], ["O", "4c", 0, 0.5067, 0.25], ["O", "4d", 0.25, 0, 0.0141], ["O", "8f", 0.1351, 0.2896, 0.8878]], "relaxed_in": "r²SCAN+rVV10", "starting_structure": "a guess, made by putting other elements into another crystal's structure, and relaxing or resizing it with learned potentials"}, "values": {"electron_mass_mₑ": 1.6, "electron_masses_by_direction_mₑ": {"along c": 0.97, "along b": 2.3, "along a": 2.9}, "electron_mass_within_layers_mₑ": 1.4, "electron_density_of_states_mass_mₑ": 3.4, "effective_density_of_conduction_states_at_300_K_per_cm3": 1.6e+20, "conduction_bottom_at": "near k = (0.02, 0.5, 0.14)", "distance_to_the_next_conduction_band_eV": 0.08, "hole_mass_mₑ": 6.0, "hole_masses_by_direction_mₑ": {"along a": 3.7, "along b": 5.4, "along c": 20}, "hole_mass_within_layers_mₑ": 6.3, "hole_density_of_states_mass_mₑ": 9.5, "effective_density_of_valence_states_at_300_K_per_cm3": 7.3e+20, "valence_top_at": "near k = (0.31, 0, 0)", "distance_to_the_next_valence_band_eV": 0.0}, "ground_state": {"method": "r²SCAN+rVV10", "program": "dft", "energy_above_hull_meV_per_atom": 0, "magnetic_order": "none"}, "notes_on_the_results": {"notes": ["HSE06 puts the valence top near k = (0, 0, 0.33), so the holes' masses may differ from these."], "on_the_method": {"known_error": "We have no test on bands as narrow as its holes', whose masses depend strongly on the functional, and whose real carriers often hop as small polarons."}}, "run_times": {"this_property": ["r²SCAN+rVV10 single point with band energies, 6 runs (24 atoms, 36 k-points): from 8 s (bands at 25 k-points) to 28 s (bands at 320 k-points) on 16 vCPUs (AMD EPYC), summing to 1.8 min.", "r²SCAN+rVV10 single point with band energies (24 atoms, 36 k-points, bands at 2 k-points): 12 s on 4 vCPUs (AMD EPYC).", "BoltzTraP2, band interpolation and Boltzmann transport (24 atoms, 9 bands, 550 irreducible k-points): 29 s on 4 vCPUs (AMD EPYC).", "Together these used 32 vCPU-minutes."]}}